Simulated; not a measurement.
{"material": "amorphous Si₆₉Al₃₁ oxynitride with 24% N", "family": "silicate, aluminate and oxynitride glasses", "design": {"Al": 31, "Mg": 0, "Sr": 0, "La": 0, "Y": 0, "Sc": 0, "Ta": 0, "Ti": 0, "nitrogen": 24}, "nominal_atomic_percent": {"Si": 26.06, "Al": 11.71, "O": 47.29, "N": 14.93}, "method": "One small cell of this glass, which a learned potential quenched from the melt. r²SCAN in the DFT code relaxed the atoms without spin, in a cell whose volume the potential had set, and HSE06 was run on the result. A gap lies between a cell's highest filled and lowest empty levels at Γ, so tail and defect states count. The formation energy is from the elements' crystals and O₂ and N₂ molecules, with no correction. The quench is many orders of magnitude faster than any real melt's, and the glass has no hydrogen or pores, so a deposited film may be denser or lighter. This composition may crystallise, unmix or lose nitrogen when it is really melted.", "check_against_measurements": "None of these values has been checked against measurements.", "atoms_in_the_cell": {"Al": 9, "N": 13, "O": 38, "Si": 22}, "shows_crystalline_order": false, "formation_energy_ev_per_atom": -2.42, "r2scan_gap_ev": 4.062, "hse06_gap_ev": 5.031, "relaxation": {"converged": true, "steps": 12, "energy_change_ev": -0.171, "largest_force_left_ev_per_angstrom": 0.035}, "structure_from_the_learned_potential": {"cubic_cell_side_angstrom": 10.178, "positions_angstrom": {"Al": [[6.98, 3.965, 8.957], [2.039, 1.926, 8.439], [9.667, 3.11, 8.216], [4.684, 2.303, 0.406], [4.407, 6.38, 7.143], [7.028, 8.087, 6.627], [7.758, 3.55, 5.913], [7.79, 0.961, 9.493], [0.046, 4.808, 2.277]], "N": [[9.762, 5.131, 4.062], [3.088, 8.306, 3.46], [1.188, 3.348, 1.956], [2.302, 0.922, 3.081], [0.19, 1.529, 7.459], [9.392, 0.238, 9.964], [9.39, 4.061, 6.671], [2.248, 7.633, 9.874], [7.006, 4.614, 4.6], [4.918, 1.34, 7.258], [4.519, 4.558, 6.245], [0.8, 8.946, 1.665], [1.876, 0.156, 8.938]], "O": [[7.771, 6.864, 3.179], [7.461, 7.58, 8.213], [6.585, 3.572, 7.243], [10.05, 9.002, 7.545], [3.332, 9.665, 1.059], [8.458, 4.582, 2.037], [5.891, 1.115, 9.972], [5.742, 8.329, 2.655], [7.89, 5.318, 9.357], [1.722, 4.692, 5.708], [5.767, 9.244, 6.161], [0.455, 2.525, 4.646], [2.99, 2.364, 10.054], [4.338, 6.272, 8.839], [4.835, 0.989, 4.428], [9.848, 1.093, 2.417], [3.248, 3.006, 4.429], [4.78, 6.129, 3.878], [10.024, 0.05, 5.169], [0.795, 6.154, 1.519], [2.717, 4.896, 0.181], [5.218, 3.438, 9.153], [0.913, 3.275, 9.284], [8.177, 2.668, 9.148], [4.401, 9.329, 8.892], [7.124, 7.373, 0.628], [7.088, 10.145, 8.243], [8.479, 8.123, 5.67], [3.177, 9.764, 5.813], [5.984, 6.606, 6.247], [4.135, 6.682, 1.395], [3.334, 7.183, 6.105], [4.54, 2.342, 2.129], [3.022, 2.98, 7.278], [8.21, 9.288, 2.018], [9.597, 7.383, 9.896], [8.208, 1.895, 5.598], [1.067, 8.07, 5.34]], "Si": [[4.7, 0.222, 5.869], [4.942, 3.092, 7.453], [8.142, 5.296, 3.482], [0.225, 0.049, 8.543], [2.672, 8.309, 5.191], [3.044, 3.813, 5.791], [5.637, 5.461, 5.081], [9.6, 9.962, 1.448], [4.425, 7.367, 2.841], [2.337, 9.482, 2.367], [3.791, 1.788, 3.457], [2.934, 9.24, 9.688], [0.925, 1.965, 2.96], [0.772, 7.492, 0.648], [0.195, 4.296, 5.332], [8.044, 6.923, 9.526], [9.742, 1.489, 5.791], [5.521, 0.273, 8.495], [3.394, 6.364, 10.151], [1.916, 3.536, 0.423], [7.246, 7.97, 2.119], [9.909, 8.774, 5.925]]}}, "structure_relaxed_by_dft": {"cubic_cell_side_angstrom": 10.178, "positions_angstrom": {"Al": [[6.978, 3.955, 8.93], [2.012, 1.925, 8.426], [9.67, 3.1, 8.236], [4.663, 2.269, 0.406], [4.382, 6.363, 7.149], [7.027, 8.079, 6.645], [7.799, 3.611, 5.92], [7.764, 0.924, 9.453], [0.14, 4.838, 2.39]], "N": [[9.795, 5.296, 4.16], [3.086, 8.296, 3.448], [1.208, 3.347, 1.992], [2.32, 0.9, 3.023], [0.22, 1.555, 7.421], [9.374, 0.213, 9.906], [9.35, 4.238, 6.814], [2.241, 7.603, 9.859], [7.051, 4.673, 4.613], [4.919, 1.324, 7.228], [4.515, 4.533, 6.223], [0.808, 8.948, 1.62], [1.876, 0.139, 8.905]], "O": [[7.773, 6.905, 3.155], [7.483, 7.552, 8.218], [6.579, 3.568, 7.223], [10.047, 8.996, 7.525], [3.356, 9.626, 1.032], [8.57, 4.6, 2.135], [5.864, 1.09, 9.947], [5.729, 8.348, 2.632], [7.848, 5.298, 9.429], [1.732, 4.737, 5.799], [5.744, 9.22, 6.142], [0.501, 2.363, 4.553], [2.972, 2.331, 10.066], [4.346, 6.246, 8.849], [4.822, 0.982, 4.417], [9.865, 1.106, 2.32], [3.22, 2.998, 4.42], [4.816, 6.149, 3.873], [9.927, 10.17, 5.17], [0.86, 6.173, 1.582], [2.718, 4.868, 0.163], [5.214, 3.422, 9.142], [0.907, 3.25, 9.308], [8.157, 2.637, 9.121], [4.384, 9.31, 8.861], [7.096, 7.392, 0.62], [7.057, 10.11, 8.21], [8.481, 8.024, 5.689], [3.154, 9.745, 5.803], [5.957, 6.589, 6.282], [4.151, 6.655, 1.385], [3.312, 7.165, 6.104], [4.551, 2.351, 2.131], [3.024, 2.961, 7.272], [8.212, 9.306, 1.978], [9.58, 7.337, 9.946], [8.288, 1.987, 5.633], [1.046, 8.029, 5.327]], "Si": [[4.676, 0.2, 5.847], [4.948, 3.084, 7.434], [8.177, 5.371, 3.507], [0.228, 0.051, 8.497], [2.651, 8.294, 5.179], [3.022, 3.794, 5.795], [5.656, 5.472, 5.085], [9.609, 9.963, 1.397], [4.432, 7.37, 2.823], [2.344, 9.468, 2.33], [3.782, 1.777, 3.441], [2.919, 9.215, 9.665], [0.92, 1.934, 2.969], [0.772, 7.467, 0.655], [0.142, 4.765, 5.597], [8.026, 6.909, 9.553], [9.81, 1.49, 5.707], [5.501, 0.252, 8.474], [3.386, 6.342, 10.155], [1.907, 3.514, 0.453], [7.233, 8.003, 2.1], [9.884, 8.736, 5.919]]}}, "run_times": ["a learned potential's quench at 7 K/ps in LAMMPS, 4 melts to a run, 4 runs (397 to 400 atoms): 3,925 to 4,064 s each on 4 vCPUs (AMD EPYC).", "a learned potential's quench of 6 small cells in LAMMPS (82 atoms): 243 s on 4 vCPUs (AMD EPYC).", "r²SCAN relaxation, 6 runs (82 atoms): 20 to 57 s each on 16 vCPUs (Intel Xeon).", "r²SCAN single point, 6 runs (82 atoms): 6 to 11 s each on 16 vCPUs (AMD EPYC, Intel Xeon).", "HSE06 single point, 6 runs (82 atoms): 13 to 51 s each on 16 vCPUs (AMD EPYC, Intel Xeon)."]}